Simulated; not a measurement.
{"series": "Selective deposition: each precursor on a layer of Et₂S₂ [diethyl disulfide] on bare TiN(100)", "what_changes": "the precursor", "about": "These values are gathered from the members' own records, and the series may have further members that aren't given here. A pair of members is compared in the methods that have both. The methods disagree on it if two put it in opposite orders, each by more than any stated margin, and it's otherwise too close to tell if one is within that margin. Signs are counted likewise. A percentage is null where the mean size is within the margin. Agreement between methods doesn't show that they're right.", "quantities": [{"quantity": "the whole precursor's adsorption energy on the full layer, in eV", "methods_and_checks": ["Plane-wave PAW DFT on slabs in the DFT code. Learned potentials proposed the structures, r²SCAN+rVV10 converged them, and any other method is a single point on those. Energies have no zero-point terms. Each member has the fastest of its searched reactions, by transition-state theory at 250 °C and 10 Pa, so the sort can change along the series. A product can fall back until its by-product leaves, or until a further step uses it up, which is assumed to take a second. An H atom that splits off an arriving molecule on a metal is assumed not to return. The layer is one packing in a small periodic cell, on an ideal slab, and a missing molecule repeats in every cell. A real layer has a range of gaps, and boundaries and dirt, and can spread aside to make room. A co-reactant can also change it, as by hydrolysing a silane's remaining ligands. So these numbers don't say whether a real film grows. No barrier in a layer has been checked against a measurement. Forty cases on layers were searched again, from another seed and with twice the effort. In r²SCAN+rVV10, 76 bound states moved by 0.06 eV on average (5% of the binding), and three were lower by 0.2 to 0.9 eV. 126 reactions' tops moved by 0.15 eV (13% of their mean distance from the gas's level): 12 were lower by 0.2 to 1.3 eV, and 14 higher by 0.2 to 1.0. So the fastest rate at 250 °C moved over a hundredfold on 17 of 75 faces. Both searches share their potentials and their rules for sites, and can miss the same path. These are calculated steps on ideal slabs, and no forecast of whether or where a film grows, even where the methods agree. A rule that we built on such steps called 22 of 50 published cases of selective deposition rightly (44%), where always saying “no selectivity” gets 25."], "members": [{"member": "Ru(EtCp)₂ [bis(ethylcyclopentadienyl)ruthenium]", "r²SCAN+rVV10": -0.66, "rev-vdW-DF2": -0.55, "optB88-vdW": -0.83}]}, {"quantity": "the energy of the fastest reaction's top on the full layer, from the reactants, in eV"}, {"quantity": "the whole precursor's adsorption energy on the layer with one molecule missing, in eV", "methods_and_checks": ["Plane-wave PAW DFT on slabs in the DFT code. Learned potentials proposed the structures, r²SCAN+rVV10 converged them, and any other method is a single point on those. Energies have no zero-point terms. Each member has the fastest of its searched reactions, by transition-state theory at 250 °C and 10 Pa, so the sort can change along the series. A product can fall back until its by-product leaves, or until a further step uses it up, which is assumed to take a second. An H atom that splits off an arriving molecule on a metal is assumed not to return. The layer is one packing in a small periodic cell, on an ideal slab, and a missing molecule repeats in every cell. A real layer has a range of gaps, and boundaries and dirt, and can spread aside to make room. A co-reactant can also change it, as by hydrolysing a silane's remaining ligands. So these numbers don't say whether a real film grows. No barrier in a layer has been checked against a measurement. Forty cases on layers were searched again, from another seed and with twice the effort. In r²SCAN+rVV10, 76 bound states moved by 0.06 eV on average (5% of the binding), and three were lower by 0.2 to 0.9 eV. 126 reactions' tops moved by 0.15 eV (13% of their mean distance from the gas's level): 12 were lower by 0.2 to 1.3 eV, and 14 higher by 0.2 to 1.0. So the fastest rate at 250 °C moved over a hundredfold on 17 of 75 faces. Both searches share their potentials and their rules for sites, and can miss the same path. These are calculated steps on ideal slabs, and no forecast of whether or where a film grows, even where the methods agree. A rule that we built on such steps called 22 of 50 published cases of selective deposition rightly (44%), where always saying “no selectivity” gets 25."], "members": [{"member": "Ru(EtCp)₂ [bis(ethylcyclopentadienyl)ruthenium]", "r²SCAN+rVV10": -0.79, "rev-vdW-DF2": -0.69, "optB88-vdW": -0.98}]}, {"quantity": "the energy of the fastest reaction's top on the layer with one molecule missing, from the reactants, in eV"}]}